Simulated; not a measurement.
{"reaction": "BCl3 + SiH2Cl2 → BCl2SiHCl2 + HCl", "what": "Silylation in the gas: the SiHCl2 of SiH2Cl2 takes the place of Cl on B, and that leaves with its H.", "about": "One reaction of two uncharged molecules in the gas. The first is a precursor for atomic layer or chemical vapour deposition, a fragment of one or the product of its earlier exchanges, and the other a co-reactant, etchant, by-product or radical that it may meet. Such reactions run where doses overlap, and are only analogues of those on a surface. The reaction was listed by rule, so the same pair may react faster in another way, and its molecules may never have been made. Each is taken as a monomer, though some, such as BH3 and many of Al's, dimerise. Formulas show which atoms are joined, and no multiple bonds.", "method": {"program": "PySCF 2.15.1, in Gaussian basis sets with density fitting. Elements beyond Kr have scalar-relativistic core potentials, and lighter ones no relativity.", "search": "The learned potential OrbMol-v2 searched each molecule's shapes, conformers and spins. It sought the path from random guesses with the bonds half made, and by drawing the free molecules together, and followed each saddle down on both sides. Isomers of one complex are taken to interconvert freely.", "structures": "The lowest few forms of each molecule and the lowest path's saddles were relaxed in ωB97X-D3(BJ), in def2-TZVP with def2-SVP on C and H. So were that path's intermediates, and the reactants' complex and the deepest one where the potential binds them by over 34 kJ/mol, in one whole spin. That functional also gave the harmonic vibrations (by finite differences), the dipoles, the Mayer bond orders and the Hirshfeld charges, whose free atoms are spherical, spin-restricted Hartree–Fock ones.", "energies": "Single points on those structures in def2-TZVPD, with no counterpoise correction. ωB97M-V is the main method, and each molecule has the spin that is lowest in it. Open shells are unrestricted, and so is a singlet saddle, pair's complex or molecule with a partly filled d shell, where ωB97X-D3(BJ) finds that lower. Those states were tested for stability only in that functional, from which the others start. The d⁰ molecules of Cr, Ru and Os were tested too, unless a doubt says otherwise, but are taken as open shells only where all four functionals prefer that by 8 kJ/mol or more, since exact exchange favours it. Other singlet molecules are restricted and untested. r²SCAN has no exact exchange, and usually puts barriers too low. Spin–orbit coupling is left out, but for the levels of free O, OH and halogen atoms, which are from separate first-order PBE0 runs in our DFT code.", "CCSD(T)": "On restricted Hartree–Fock orbitals with a frozen core, in def2-TZVPP, plus MP2's change on going to def2-QZVPP. It isn't extrapolated to a complete basis. Transition metals' outer s and p shells, and the d shells of Ga to Br and In to I, are correlated in these valence bases with no counterpoise correction, which overbinds their saddles and complexes (by up to 26 kJ/mol, or 39%, in a few tests in MP2).", "thermal_terms": "Ideal gases at 1 bar, of rigid rotors with unscaled harmonic vibrations, each in one conformer. The entropy of modes under about 100 cm⁻¹ is damped by Grimme's formula. All the methods share these terms.", "rates": "Transition-state theory from the free reactants over each saddle, with Eckart's tunnelling. That is in series with their meeting, as hard spheres 5 Å across, and with the products' parting, by detailed balance with such a meeting (or for a single product, with its falling apart at kT/h). They're forward rates, in the limit of high pressure, with any complex in a steady state. An error of 10 kJ/mol changes one eightfold at 300 °C. The shared entropies' error can be tenfold too, and isn't in the spread."}, "known_errors": ["Against measurements on small molecules, ωB97M-V missed three of our five marks. Its reaction enthalpies are off by 7 kJ/mol on average (8%) in 27 cases with no transition metal, which passed, and by 20 (24%) in 14 with one, which missed. Its 16 rates of abstraction are off threefold on average, which passed. Its 12 other rates are off twentyfold, and their changes between like cases by 106%, which missed. The worst are its only two of transition metals: Ti(NMe2)4 with NH3 is ten million times too slow, for no known reason, and Fe(CO)4 with H2, which changes spin, 20,000 times too fast. Its 20 activation energies are off by 7 kJ/mol (42%), which missed. In that order CCSD(T), which lacks that Ti case, is off by 6%, 16%, elevenfold, eightfold and 21%. Four more cases have no calculated rate. Nearly all the rates are of silanes and germanes, and none is of Mo, W, Ru, Rh or Ir, nor of an exchange between centres, a silylation, an addition to an oxo or a transfer of O.", "In 47 random cases with a rate, most of them small, a separate search from other random starts gave one over ten times higher in 1 (2%), by 300,000 times, and over ten times lower in 2.", "DFT refines only the potential's lowest saddle for a stage, unless that fails. "], "molecules": {"BCl3": {"spin": "singlet", "reacting_bonds": ["B–Cl 1.74 Å, order 1.33"], "charges_e": ["B +0.16"], "dipole_D": 0.0, "symmetry_number": 6}, "SiH2Cl2": {"spin": "singlet", "reacting_bonds": ["H–Si 1.47 Å, order 0.94"], "dipole_D": 1.23, "symmetry_number": 2}, "BCl2SiHCl2": {"spin": "singlet", "reacting_bonds": ["B–Si 2.01 Å, order 0.89"], "charges_e": ["B +0.06"], "dipole_D": 1.08, "symmetry_number": 1}, "HCl": {"spin": "singlet", "reacting_bonds": ["H–Cl 1.28 Å, order 0.99"], "dipole_D": 1.26, "symmetry_number": 1}}, "reaction_enthalpy_at_298_K_kJ_mol": {"ωB97M-V": 92.7, "PW6B95-D3(BJ)": 90.5, "PBE0-D3(BJ)": 84.9, "r²SCAN-D4": 91.6, "CCSD(T)": 88.0, "range": "7.8 kJ/mol, 9% of their mean size", "signs": "agree"}, "of_which_zero_point_kJ_mol": -5.5, "reaction_entropy_at_298_K_J_mol_K": 6.4, "ωB97M-V_reaction_free_energy_at_1_bar_kJ_mol": {"100 °C": 91.0, "200 °C": 91.2, "300 °C": 91.3, "400 °C": 91.5}, "paths": [{"whole_spin": "singlet", "tries": 216, "path": "The lowest found. A lower one may exist.", "stages": [{"saddle_between": "the reactants' complex and the products' complex, by descents in DFT", "imaginary_mode_cm-1": "918i", "enthalpy_over_the_free_reactants_at_298_K_kJ_mol": {"ωB97M-V": 187.7, "PW6B95-D3(BJ)": 178.3, "PBE0-D3(BJ)": 158.8, "r²SCAN-D4": 162.2, "CCSD(T)": 189.9, "range": "31.1 kJ/mol, 18% of their mean size", "signs": "agree"}, "of_which_zero_point_kJ_mol": -5.1, "entropy_at_298_K_J_mol_K": -156.7, "parting": ["B–Cl 2.12 Å, order 0.65", "H–Si 1.96 Å, order 0.20"], "forming": ["B–Si 2.11 Å, order 0.68", "H–Cl 1.48 Å, order 0.51"], "other_bonds_between_the_two": ["B–H 1.45 Å, order 0.21"], "charge_on_the_first_reactants_atoms_e": -0.12, "structure_Å": "Cl 0.00 0.00 0.00; B 0.88 -0.39 -1.48; Cl 0.14 -1.42 -2.72; Cl 1.44 1.43 -2.41; Cl 3.87 -1.85 -2.44; Si 2.66 -1.37 -0.88; H 2.09 -2.59 -0.27; H 2.13 0.29 -1.77; Cl 3.71 -0.32 0.50"}]}], "rates": {"°C": [100, 200, 300, 400], "log10_rate_constant_cm3_per_molecule_and_s": {"ωB97M-V": [-40.7, -35.1, -31.5, -28.8], "PW6B95-D3(BJ)": [-39.4, -34.1, -30.6, -28.1], "PBE0-D3(BJ)": [-36.7, -31.9, -28.8, -26.6], "r²SCAN-D4": [-37.1, -32.3, -29.1, -26.9], "CCSD(T)": [-41.0, -35.4, -31.7, -29.0], "range": [4.3, 3.5, 2.9, 2.4]}, "ωB97M-V_log10_chance_per_collision": [-31.2, -25.7, -22.0, -19.4], "ωB97M-V_limited_at_300_°C_by": "a saddle", "ωB97M-V_tunnelling_factor_at_the_highest_saddle": [1.8, 1.4, 1.3, 1.2]}, "run_times": ["search over shapes, conformers and spins, with the learned potential OrbMol-v2, 4 runs (2 to 7 atoms): 10 to 18 s each on 4 vCPUs (AMD EPYC, Intel Xeon).", "ωB97X-D3(BJ) relaxations and vibrations, and single points in four functionals, in PySCF, 3 runs (2 to 5 atoms): 8 to 66 s each on 4 vCPUs (AMD EPYC).", "ωB97X-D3(BJ) relaxations and vibrations, and single points in four functionals, in PySCF (7 atoms): 213 s on 8 vCPUs (AMD EPYC).", "search for a reaction's path, with the learned potential OrbMol-v2, 2 runs (9 atoms): 196 to 318 s each on 16 vCPUs (AMD EPYC).", "ωB97X-D3(BJ) saddle search and vibrations, and single points in four functionals, in PySCF (9 atoms): 1,543 s on 8 vCPUs (AMD EPYC).", "CCSD(T) in a triple-zeta basis, and MP2 in that and a quadruple-zeta one, in PySCF (9 atoms): 659 s on 16 vCPUs (AMD EPYC).", "CCSD(T) in a triple-zeta basis, and MP2 in that and a quadruple-zeta one, in PySCF, 3 runs (2 to 5 atoms): 4 to 63 s each on 4 vCPUs (AMD EPYC).", "CCSD(T) in a triple-zeta basis, and MP2 in that and a quadruple-zeta one, in PySCF (7 atoms): 635 s on 8 vCPUs (Intel Xeon)."]}